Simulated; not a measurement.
{"formula": "LaCu2Al4Si", "space_group": "P4/nmm", "property": "Bader charges", "method": {"name": "r²SCAN, with Bader's analysis of the density", "program": "our DFT code", "known_error": "In our tests on over 100 crystals, our DFT code's and VASP's mean charges of an element differed by 0.01 e in the median, and by about 0.3 e at most, in perchlorates, where our DFT code's match a calculation with all the electrons."}, "notes": ["Sites are numbered by element in the order of the structure's list, and are given only where an element's atoms differ by 0.05 e or more.", "A Bader charge is not an oxidation state: in a salt it's usually smaller, and in an alloy it also counts how the atoms share the space.", "Our own script averages the atoms' charges, and gives any maximum of the density on a bond between two like atoms of a non-metal or metalloid to those atoms.", "Electrons between the atoms, as in an electride, count as an atom's unless the density has a maximum there."], "values": {"mean_charges_e": {"La": 1.41, "Cu": -2.43, "Al": 1.37, "Si": -2.04}, "charges_of_unlike_sites_e": {"Cu1": -2.88, "Cu2": -1.97}, "mean_basin_volumes_Å3": {"La": 21.4, "Cu": 25.2, "Al": 10.2, "Si": 27.2}}, "structure": {"origin_choice": 2, "cell": {"a": 5.933, "c": 7.94}, "sites": [["La", "2a", 0.75, 0.25, 0], ["Cu", "2b", 0.75, 0.25, 0.5], ["Cu", "2c", 0.25, 0.25, 0.1502], ["Al", "8j", 0.0065, 0.0065, 0.3274], ["Si", "2c", 0.25, 0.25, 0.8578]], "relaxed_in": "r²SCAN", "starting_structure": "a guess, made by putting other elements into another crystal's structure, and relaxing or resizing it with learned potentials"}, "ground_state": {"method": "r²SCAN", "program": "our DFT code", "energy_above_hull_meV_per_atom": 0, "magnetic_order": "none"}, "run_times": {"this_property": ["Our DFT code, r²SCAN single point with Bader charges (16 atoms, 360 k-points): 54 s on 4 vCPUs (AMD EPYC)."]}}